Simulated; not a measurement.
{"formula": "GeIrS", "space_group": "P2_1/c", "property": "effective masses", "method": {"name": "r²SCAN without spin–orbit coupling or phonons, as the bare bands' conductivity masses, averaged over each edge's carriers at 300 K", "program": "The DFT code and BoltzTraP2 26.3.1", "known_error": "In our tests against HSE06 with spin–orbit coupling, r²SCAN's mean masses were 8% off for the electrons of 12 semiconductors and 13% off for the holes of nine, which were mostly too light."}, "notes": ["A carrier's mass is the harmonic mean over directions.", "The distance to the next band is the least at one k-point, among the states within 0.1 eV of the edge.", "Spin–orbit coupling on its heavy atoms can change the masses markedly.", "Coordinates of k are in the reciprocal axes of the conventional cell."], "caution": "Some of these results are doubtful; see the notes after them.", "structure": {"cell": {"a": 5.955, "b": 5.985, "c": 6.099, "beta": 112.92}, "sites": [["Ge", "4e", 0.1631, 0.1347, 0.3194], ["Ir", "4e", 0.2376, 0.5028, 0.2111], ["S", "4e", 0.3406, 0.6169, 0.6289]], "relaxed_in": "r²SCAN", "starting_structure": "a guess, made by putting other elements into a known structure and scaling its cell"}, "values": {"electron_mass_mₑ": 0.82, "electron_masses_by_direction_mₑ": {"along b": 0.59, "at 4° from [101]": 0.89, "at 6° from [10−1]": 1.2}, "electron_density_of_states_mass_mₑ": 2.6, "effective_density_of_conduction_states_at_300_K_per_cm3": 1.1e+20, "conduction_bottom_at": "near k = (0.1, 0.38, −0.36)", "distance_to_the_next_conduction_band_eV": 0.0, "hole_mass_mₑ": 0.46, "hole_masses_by_direction_mₑ": {"at 3° from the normal to the bc plane": 0.24, "along b": 0.73, "at 3° from c": 0.94}, "hole_density_of_states_mass_mₑ": 0.52, "effective_density_of_valence_states_at_300_K_per_cm3": 9.5e+18, "valence_top_at": "zone-boundary point k = (0.5, 0, 0)", "distance_to_the_next_valence_band_eV": 0.48}, "ground_state": {"method": "r²SCAN", "program": "dft", "energy_above_hull_meV_per_atom": 0, "magnetic_order": "none"}, "notes_on_the_results": {"notes": ["With spin–orbit coupling the conduction bottom is at Γ, so the electrons' masses may differ from these.", "The remaining notes are on the crystal's structure and ground state.", "At its size, the gap in r²SCAN is typically 20 to 40% too narrow, by our tests, and can be under half the real one."]}, "run_times": {"this_property": ["r²SCAN single point with band energies, 5 runs (12 atoms, 48 k-points): from 7 s (bands at 86 k-points) to 18 s (bands at 282 k-points) on 16 vCPUs (AMD EPYC), summing to 62 s.", "r²SCAN single point with band energies (12 atoms, 48 k-points, bands at 1 k-point): 8 s on 4 vCPUs (AMD EPYC).", "BoltzTraP2, band interpolation and Boltzmann transport (12 atoms, 4 bands, 574 irreducible k-points): 9 s on 4 vCPUs (AMD EPYC).", "Together these used 18 vCPU-minutes."]}}